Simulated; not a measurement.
{"title": "Ordered monolayers of R–COOH (R = octadecyl) on bare tetragonal W₂N(001), of the β-Mo₂N type", "method": "Plane-wave PAW DFT in VASP 6.6.1, at 0 K with no vibrations. rev-vdW-DF2 relaxed the structures, and r²SCAN+rVV10, optB88-vdW and BEEF-vdW are single points on those. The three vdW-DFs use VASP's recommended PAW datasets at 500 eV, and r²SCAN+rVV10 harder ones at 600 eV. The single points have real-space projectors, a dipole correction and on a metal a finer mesh of k-points than the relaxations. Smearing is Gaussian, of 0.15 eV on a metal and otherwise 0.03, and energies are extrapolated to none. At each density, rigid molecules with extended chains were packed from random starts, the learned potential PET-MAD-S with D3 relaxed and varied the best of those, and DFT relaxed the lowest few. The free molecule is the lowest of up to four conformers, with its chain extended. A second search on the potential began from the lowest arrangements of the heads and their protons that it had found with ethyl tails.", "known_errors": "This kind of calculation missed our marks against measured monolayers, each of which was compared at its measured density, or else at the one with the lowest energy per molecule. For 33 layers the change of work function was off by 0.5 to 0.6 eV (69 to 87%, by the functional), mostly too negative, which is about as poor as guessing one value. Only 8 of those were measured from a clean face, and there rev-vdW-DF2 was off by 0.4 eV (56%). The tilts of 22 were off by 23° (109%), mostly too large. The thicknesses of 13 were off by 18%, and the densities of 18 by 19%, both mostly too small. The energies are unchecked. A second, harder search of 55 random layers found a packing over 0.1 eV lower for 3 of them, by up to 0.3 eV (16%). It moved their changes of work function, which depend strongly on the packing, by about 0.14 eV (12%) on average, and by up to 1.6 eV. Finer k-points moved 16 layers' energies by at most 0.02 eV (0.3% on average). The layer is a perfect crystal with at most three molecules in its cell, on a flat face. So small a cell can space the heads unevenly, which overstates a layer's crowding. A real layer has disordered chains, domains and pinholes, and may rebuild the face, as thiolates do on Cu, Ag and Au by binding adatoms. The search started from the stated form of the head, with acidic protons free to move, so another form may be lower. No barrier to forming the layer, or to its falling apart, was calculated. The energies leave out the entropy that a gas loses on binding, and any solvent, so they don't by themselves say which density forms. ", "face": {"name": "bare tetragonal W₂N(001), of the β-Mo₂N type", "made": "The slab was cut from the bulk crystal, with 4 atomic layers. The lowest 2 are held at the bulk's places. The best arrangements from annealing with the learned potential PET-MAD-S were at most 0.01 eV lower in DFT. It keeps the lattice constants of r²SCAN+rVV10, and was relaxed again in each layer's own cell.", "caveat": "This ordered crystal is a model of the cubic phase, whose N atoms are disordered.", "known_error": "The values are for the face as it was prepared, unless a doubt says otherwise. "}, "molecule": {"formula": "C₁₉H₃₈O₂", "smiles": "OC(=O)CCCCCCCCCCCCCCCCCC", "R": "octadecyl"}, "equation": "R–COOH → RCOO* + ½ H₂", "notation": "* marks what is on the face, and a negative energy is downhill from the clean face and the gas. A tilt is from the face's normal, and the thickness runs from the clean face's highest atom to each molecule's highest, both other than H, and is averaged over the cell's molecules. The change of work function is that of the vacuum level over the face, against that under the slab.", "layers": [{"molecules_per_nm²": 5.46, "area_per_molecule_Å²": 18.3, "molecules_in_the_cell": 1, "k_points": "10×10", "energy_of_the_equation_per_molecule_eV": {"rev-vdW-DF2": -4.24, "r²SCAN+rVV10": -4.56, "optB88-vdW": -4.98, "BEEF-vdW": -3.45}, "energy_per_area_in_rev-vdW-DF2_eV_per_nm²": -23.1, "work_function_of_the_clean_slab_eV": {"rev-vdW-DF2": 4.23, "r²SCAN+rVV10": 3.92, "optB88-vdW": 4.23, "BEEF-vdW": 4.18}, "tilt_of_each_tail_degrees": [23], "thickness_Å": 23.5, "gauche_bonds_within_the_cell's_tails": 0, "each_molecule's_bonds_to_the_face_Å": ["O–W 2.10, O–W 2.11"], "packings_relaxed_with_the_potential": 202, "DFT's_other_packings_above_it_eV_per_molecule": [0.0, 0.03]}, {"molecules_per_nm²": 3.64, "area_per_molecule_Å²": 27.5, "molecules_in_the_cell": 2, "k_points": "5×7", "energy_of_the_equation_per_molecule_eV": {"rev-vdW-DF2": -4.2, "r²SCAN+rVV10": -4.44, "optB88-vdW": -4.86, "BEEF-vdW": -3.74}, "energy_per_area_in_rev-vdW-DF2_eV_per_nm²": -15.3, "work_function_of_the_clean_slab_eV": {"rev-vdW-DF2": 4.23, "r²SCAN+rVV10": 3.92, "optB88-vdW": 4.24, "BEEF-vdW": 4.18}, "tilt_of_each_tail_degrees": [48, 49], "thickness_Å": 18.0, "gauche_bonds_within_the_cell's_tails": 0, "each_molecule's_bonds_to_the_face_Å": ["O–W 2.09, O–W 2.11", "O–W 2.08, O–W 2.15"], "packings_relaxed_with_the_potential": 236, "DFT's_other_packings_above_it_eV_per_molecule": [0.02, 0.05, 0.06, 0.14]}], "between_the_densities": {"molecules_per_nm²_with_the_lowest_energy_per_molecule": {"rev-vdW-DF2": 5.46, "r²SCAN+rVV10": 5.46, "optB88-vdW": 5.46, "BEEF-vdW": 3.64}, "one_density_is_within_0.05_eV_of_the_lowest_in_every_method": false, "energy_of_each_added_molecule_eV": {"from 3.64 to 5.46 per nm²": {"rev-vdW-DF2": -4.3, "r²SCAN+rVV10": -4.8, "optB88-vdW": -5.2}}, "note": "An added molecule's energy is a small difference between two layers, which magnifies their errors several times."}, "structure_of_one_layer": {"molecules_per_nm²": 5.46, "cell_Å": [[3.026, -3.026, 0.0], [3.026, 3.026, 0.0], [0.0, 0.0, 54.0]], "atoms_Å": ["W 3.03 -0.00 1.00 held", "N 1.51 -1.51 1.14 held", "W 0.00 0.00 1.29 held", "W 1.51 1.51 2.96 held", "N 3.03 0.00 3.10 held", "W 1.51 -1.51 3.25 held", "W 3.02 -3.03 5.13", "N 4.54 -1.51 5.05", "W 3.01 0.01 5.37", "W 1.56 -1.50 7.03", "N -0.01 -0.06 7.27", "W 4.45 -1.48 7.15", "O 1.82 -1.32 9.12", "C 2.92 -1.12 9.73", "O 4.09 -1.25 9.21", "C 2.80 -0.50 11.10", "C 3.94 -0.69 12.10", "C 3.70 0.15 13.36", "C 4.75 -0.01 14.45", "C 4.45 0.84 15.69", "C 5.47 0.68 16.81", "C 5.17 1.54 18.04", "C 6.19 1.39 19.17", "C 5.89 2.26 20.39", "C 6.90 2.11 21.52", "C 6.60 2.98 22.74", "C 7.61 2.82 23.87", "C 7.31 3.69 25.09", "C 8.32 3.53 26.23", "C 8.01 4.40 27.44", "C 9.01 4.25 28.59", "C 8.69 5.13 29.80", "C 9.68 4.97 30.95", "H 1.84 -0.82 11.53", "H 2.69 0.58 10.87", "H 4.90 -0.40 11.62", "H 4.03 -1.75 12.37", "H 2.70 -0.11 13.77", "H 3.63 1.22 13.07", "H 4.81 -1.08 14.75", "H 5.75 0.25 14.06", "H 3.45 0.57 16.08", "H 4.39 1.90 15.40", "H 6.48 0.94 16.43", "H 5.53 -0.38 17.12", "H 5.11 2.60 17.74", "H 4.16 1.28 18.43", "H 6.24 0.33 19.48", "H 7.20 1.65 18.78", "H 5.84 3.32 20.08", "H 4.88 2.01 20.77", "H 7.91 2.36 21.14", "H 6.95 1.05 21.82", "H 6.55 4.04 22.44", "H 5.59 2.73 23.12", "H 8.63 3.06 23.49", "H 7.65 1.76 24.18", "H 7.27 4.75 24.78", "H 6.30 3.44 25.47", "H 9.33 3.78 25.85", "H 8.36 2.47 26.54", "H 7.97 5.47 27.14", "H 6.99 4.16 27.81", "H 9.04 3.19 28.91", "H 10.03 4.48 28.22", "H 8.66 6.18 29.48", "H 7.67 4.89 30.16", "H 9.43 5.64 31.79", "H 10.71 5.22 30.63", "H 9.69 3.94 31.34"]}, "run_times": ["rev-vdW-DF2 relaxation of a molecule in VASP, with the learned potential PET-MAD-S choosing the steps, 2 runs (59 atoms): 527 to 528 s each on 32 vCPUs (AMD EPYC).", "single points of a molecule in VASP, in rev-vdW-DF2, optB88-vdW, BEEF-vdW (59 atoms): 360 s on 32 vCPUs (Intel Xeon).", "single points of a molecule in VASP, in r²SCAN+rVV10 (59 atoms): 431 s on 32 vCPUs (AMD EPYC).", "rev-vdW-DF2 relaxation of a molecule in VASP, with the learned potential PET-MAD-S choosing the steps (2 atoms): 160 s on 8 vCPUs (AMD EPYC).", "single points of a molecule in VASP, in rev-vdW-DF2, optB88-vdW, BEEF-vdW (2 atoms): 206 s on 8 vCPUs (AMD EPYC).", "single points of a molecule in VASP, in r²SCAN+rVV10 (2 atoms): 183 s on 8 vCPUs (AMD EPYC).", "search over packings with the learned potential PET-MAD-S and D3, 6 runs (22 to 70 atoms): 108 to 628 s each on 16 vCPUs (AMD EPYC, Intel Xeon).", "rev-vdW-DF2 relaxation in VASP, with the learned potential PET-MAD-S choosing the steps, 8 runs (70 to 152 atoms): 1,207 to 8,183 s each on 32 vCPUs (AMD EPYC, Intel Xeon).", "rev-vdW-DF2 relaxation in VASP, with the learned potential PET-MAD-S choosing the steps, 4 runs (12 to 36 atoms): 646 to 5,431 s each on 16 vCPUs (AMD EPYC).", "single points in VASP, in rev-vdW-DF2, optB88-vdW, BEEF-vdW, 2 runs (70 to 152 atoms): 1,754 to 6,903 s each on 32 vCPUs (AMD EPYC).", "single points in VASP, in r²SCAN+rVV10, 4 runs (12 to 152 atoms): 1,945 to 10,980 s each on 32 vCPUs (AMD EPYC, Intel Xeon).", "single points in VASP, in rev-vdW-DF2, with spin, 2 runs (70 to 152 atoms): 1,150 to 3,263 s each on 32 vCPUs (AMD EPYC, Intel Xeon).", "single points in VASP, in rev-vdW-DF2, optB88-vdW, BEEF-vdW, 2 runs (12 to 36 atoms): 1,996 to 7,923 s each on 16 vCPUs (AMD EPYC).", "search over packings with the learned potential PET-MAD-S and D3, 6 runs (56 to 152 atoms): 646 to 2,035 s each on 32 vCPUs (AMD EPYC, Intel Xeon)."]}